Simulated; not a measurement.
{"property": "how strain changes a point defect's energies", "host": "3C-SiC", "formula": "SiC", "defect": "Ag on a site of Si", "symbol": "Ag_Si", "method": "Plane-wave PAW DFT, in a supercell of 256 sites with one k-point away from Γ, Gaussian smearing of 0.01 eV and no symmetry, at 0 K and without vibrations, dispersion or spin–orbit coupling. Each charge starts from its own lowest site, structure and spin, which a search of many sites, rebonded shapes and random moves had found in r²SCAN and HSE06, without strain. Other low shapes or spins were tried again here, and any that came lower was taken. HSE06 relaxed the atoms to 0.005 eV/Å without strain, and to 0.01 at each strain of the series. DD-r²SCAN and r²SCAN each moved the atoms again, without strain. Each method has its own lattice and elastic constants, and its cutoff's middle is 390 eV in HSE06, 450 eV in DD-r²SCAN and 450 eV in r²SCAN. DD-r²SCAN is a dielectric-dependent global hybrid on r²SCAN, whose 15.3% of exact exchange is the inverse of r²SCAN's optical permittivity. G₀W₀ gives only the slope of the host's gap, on r²SCAN's orbitals and lattice and among 6×6×6 k-points. Each relaxed cell was searched for lower electronic states, with an open shell's net spin held. A strained one starts from the unstrained structure and magnetic order, so another form may come lower under strain. Dipoles come from the stress less the perfect supercell's, averaged over the defect's own symmetry. Charged formation energies have Kumagai and Oba's correction, with r²SCAN's static permittivity and its slope in the strain. Their dipoles take the band edge's own slope, in place of the program's estimated offset.", "known_error": "Against measurements, and as a share of their mean size, HSE06 missed the volumes of 12 dopants in Si, Ge, GaAs and diamond by 20% on average, the pressure shifts of 16 levels in Si, Ge, GaAs and InP by 19%, and the traceless dipoles of 6 defects in Si and diamond by 26%, with every clear sign right. Most of those levels' shifts are largely the band's own. No other host was checked, and so no oxide or nitride.", "definitions": "Strain and stress are positive in tension. The conventional cell's a lies along x and its b in the plane of x and y, and tensors are listed as xx, yy, zz, yz, xz and xy. The elastic dipole is minus the formation energy's slope in the strain, with the atoms' chemical potentials fixed. The relaxation volume is that energy's slope in the pressure, where 1 Å³ is 6.24 meV/GPa. It's the crystal's change of volume at a fixed number of sites. An atom's listed neighbours are only its nearest, and may leave out bonds that are over about a tenth longer. A charged defect's values depend on where its electrons go, and have the Fermi level tied to the valence band's top unless they name the conduction band. Where a strain splits either edge, dipoles and slopes take its mean, while the series takes the highest valence state and the lowest conduction one. Under biaxial strain the crystal is a film on the named plane with a free face, and under uniaxial stress a bar along the named direction with free sides, both by linear elasticity. Planes or directions that are alike in HSE06 are listed apart where another method tells them apart. They may be alike only by chance. Otherwise that method's state has less symmetry, or a slight distortion was averaged away in HSE06, and then which of them is singled out is arbitrary. Slopes are for the printed orientation under each equivalent plane or direction. The series takes at each sign the one that lowers the energy most, as if the defect could turn. Each charge is oriented and turned by itself, so the difference of two charges' printed slopes needn't be a level's.", "notes": ["At the charge -1: Another spin lay close in the search, so the spin is uncertain.", "By the search it can also take the charge -2, at which it wasn't strained.", "In r²SCAN the dipole of the charge -1 has other axes than in HSE06, so that state has turned or taken another distortion.", "At a biaxial strain of +1% in HSE06, the charge -1 may have changed its form, as its energy is 15 meV lower than the stresses account for."], "host_crystal": {"space_group": "F-43m", "a_b_c_Å": {"HSE06": [4.349, 4.349, 4.349], "DD-r²SCAN": [4.344, 4.344, 4.344], "r²SCAN": [4.357, 4.357, 4.357]}, "volume_per_atom_Å3": {"HSE06": 10.28, "DD-r²SCAN": 10.25, "r²SCAN": 10.34}, "bulk_modulus_GPa": {"HSE06": 232, "DD-r²SCAN": 235, "r²SCAN": 226}, "elastic_constants_in_HSE06_GPa": {"C11": 416, "C12": 140, "C44": 259}, "band_gap_eV": {"HSE06": 2.22, "DD-r²SCAN": 2.6, "r²SCAN": 1.72}, "gap_under_pressure_meV_per_GPa": {"HSE06": -2.6, "DD-r²SCAN": -1.9, "r²SCAN": -2.8, "G₀W₀": -0.7}, "dipole_to_add_per_unit_charge_for_the_conduction_band_in_HSE06_eV": [-0.6, -0.6, -0.6, 0.0, 0.0, 0.0]}, "states": [{"charge": 1, "net_spin_μB": 2, "structure_in_HSE06": {"point_group_within_0.04_Å": "3m", "in_words": "One Ag has 4 C at 2.12 to 2.13 Å, and lies on a site of Si, which in the perfect crystal has 4 neighbours at a mean 1.88 Å. The largest moments, in μB, are 0.34 on Ag, 0.32 on C, 0.32 on C and 0.32 on C.", "nearest_atoms_Å": ["Ag 0.00 0.00 0.00", "C 1.27 1.21 1.21", "C 1.23 -1.23 -1.23", "C -1.21 1.21 -1.27", "C -1.21 -1.27 1.21"]}, "Bader_charges_and_volumes_in_HSE06": "Ag +0.43 e and 15.2 Å³; the perfect host's C -2.86 e and 16.3 Å³; the perfect host's Si +2.86 e and 4.3 Å³", "elastic_dipole_eV": {"HSE06": [11.6, 11.6, 11.6, -2.5, 2.5, 2.5], "DD-r²SCAN": [11.9, 11.9, 11.9, -2.6, 2.6, 2.6], "r²SCAN": [11.4, 11.4, 11.4, -2.4, 2.4, 2.4]}, "relaxation_volume_Å3": {"HSE06": 8.0, "DD-r²SCAN": 8.1, "r²SCAN": 8.1}, "relaxation_volume_with_the_Fermi_level_at_the_conduction_band_Å3": {"HSE06": 7.6, "DD-r²SCAN": 7.8, "r²SCAN": 7.6}, "slopes_of_the_formation_energy": {"meV_per_%_of_biaxial_strain": {"(0 0 1), (0 1 0), (1 0 0)": {"HSE06": -153, "DD-r²SCAN": -160, "r²SCAN": -155}}, "meV_per_%_of_strain_under_uniaxial_stress": {"[1 1 0], [0 1 -1], [1 0 1]": {"HSE06": -105, "DD-r²SCAN": -109, "r²SCAN": -105}, "[1 -1 0], [1 0 -1], [0 1 1]": {"HSE06": -57, "DD-r²SCAN": -61, "r²SCAN": -59}}}}, {"charge": 0, "net_spin_μB": 3, "structure_in_HSE06": {"point_group_within_0.04_Å": "-43m", "in_words": "One Ag has 4 C at 2.14 Å, and lies on a site of Si, which in the perfect crystal has 4 neighbours at a mean 1.88 Å. The largest moments, in μB, are 0.54 on Ag, 0.34 on C, 0.34 on C and 0.34 on C.", "nearest_atoms_Å": ["Ag 0.00 0.00 0.00", "C 1.23 1.23 1.23", "C 1.23 -1.23 -1.23", "C -1.23 1.23 -1.23", "C -1.23 -1.23 1.23"]}, "Bader_charges_and_volumes_in_HSE06": "Ag +0.39 e and 15.2 Å³", "elastic_dipole_eV": {"HSE06": [12.5, 12.5, 12.5, 0.0, 0.0, 0.0], "DD-r²SCAN": [12.8, 12.8, 12.8, 0.0, 0.0, 0.0], "r²SCAN": [12.2, 12.2, 12.2, 0.0, 0.0, 0.0]}, "relaxation_volume_Å3": {"HSE06": 8.6, "DD-r²SCAN": 8.7, "r²SCAN": 8.6}, "slopes_of_the_formation_energy": {"meV_per_%_of_biaxial_strain": {"(0 0 1), (0 1 0), (1 0 0)": {"HSE06": -165, "DD-r²SCAN": -172, "r²SCAN": -165}}, "meV_per_%_of_strain_under_uniaxial_stress": {"[1 1 0], [1 -1 0], [1 0 -1], [0 1 1], [0 1 -1], [1 0 1]": {"HSE06": -87, "DD-r²SCAN": -91, "r²SCAN": -88}}}}, {"charge": -1, "net_spin_μB": 2, "structure_in_HSE06": {"point_group_within_0.04_Å": "3m", "in_words": "One Ag has 4 C at 2.12 to 2.14 Å, and lies on a site of Si, which in the perfect crystal has 4 neighbours at a mean 1.88 Å. The largest moments, in μB, are 0.39 on Ag, 0.29 on C, 0.29 on C and 0.29 on C.", "nearest_atoms_Å": ["Ag 0.00 0.00 0.00", "C -1.22 -1.22 1.22", "C 1.26 1.26 1.19", "C 1.26 -1.19 -1.26", "C -1.19 1.26 -1.26"]}, "Bader_charges_and_volumes_in_HSE06": "Ag +0.35 e and 15.3 Å³", "elastic_dipole_eV": {"HSE06": [13.2, 13.2, 13.2, -2.6, -2.6, 2.6], "DD-r²SCAN": [13.6, 13.6, 13.6, -2.6, -2.6, 2.6], "r²SCAN": [14.0, 10.7, 14.0, 0.0, -3.9, 0.0]}, "relaxation_volume_Å3": {"HSE06": 9.1, "DD-r²SCAN": 9.3, "r²SCAN": 9.1}, "relaxation_volume_with_the_Fermi_level_at_the_conduction_band_Å3": {"HSE06": 9.5, "DD-r²SCAN": 9.6, "r²SCAN": 9.6}, "slopes_of_the_formation_energy": {"meV_per_%_of_biaxial_strain": {"(0 0 1), (1 0 0)": {"HSE06": -176, "DD-r²SCAN": -183, "r²SCAN": -157}, "(0 1 0)": {"HSE06": -176, "DD-r²SCAN": -183, "r²SCAN": -211}}, "meV_per_%_of_strain_under_uniaxial_stress": {"[1 1 0], [0 1 -1]": {"HSE06": -117, "DD-r²SCAN": -122, "r²SCAN": -83}, "[1 -1 0], [0 1 1], [1 0 1]": {"HSE06": -68, "DD-r²SCAN": -72, "r²SCAN": -81}, "[1 0 -1]": {"HSE06": -117, "DD-r²SCAN": -122, "r²SCAN": -148}}}}], "levels": [{"transition": "(+1/0)", "above_the_valence_band_eV": {"HSE06": 0.4, "DD-r²SCAN": 0.52, "r²SCAN": 0.2}, "growth_of_its_distance_from_the_valence_band_meV_per_GPa": {"HSE06": 4, "DD-r²SCAN": 4, "r²SCAN": 3}, "growth_of_its_distance_from_the_conduction_band_meV_per_GPa": {"HSE06": -6, "DD-r²SCAN": -6, "r²SCAN": -6}}, {"transition": "(0/-1)", "above_the_valence_band_eV": {"HSE06": 1.62, "DD-r²SCAN": 1.81, "r²SCAN": 1.3}, "growth_of_its_distance_from_the_valence_band_meV_per_GPa": {"HSE06": 3, "DD-r²SCAN": 4, "r²SCAN": 3}, "growth_of_its_distance_from_the_conduction_band_meV_per_GPa": {"HSE06": -6, "DD-r²SCAN": -5, "r²SCAN": -6}}], "agreement_of_the_methods": "Each of the defect's volumes and slopes has 3 methods. Of the 17 that aren't close to zero, they agree on every sign, and their range is a median 4% of the largest size. They agree on the order of the charges' volumes. With r²SCAN in a supercell of 512 sites with its own shape and k-point, the relaxation volume of the charge +1 is 8.1 Å³ against 8.1, which differs by 0% of the host's volume per atom. Its dipole's components change by up to 0.1 eV and its principal values by 0.2, of at most 13.8. With r²SCAN in a supercell of 512 sites with its own shape and k-point, the relaxation volume of the charge 0 is 8.6 Å³ against 8.6, which differs by 0% of the host's volume per atom. Its dipole's components change by up to 0.0 eV and its principal values by 0.0, of at most 12.2. With r²SCAN in a supercell of 512 sites with its own shape and k-point, the relaxation volume of the charge -1 is 9.1 Å³ against 9.1, which differs by 0% of the host's volume per atom. Its dipole's components change by up to 1.0 eV and its principal values by 0.1, of at most 17.9.", "series_in_HSE06": {"hydrostatic_pressure": {"volume_change_%": [-1.5, 0.0, 1.5], "pressure_GPa": [3.59, 0.0, -3.38], "band_gap_eV": [2.214, 2.224, 2.232], "charge_+1": {"change_in_formation_energy_meV": [176, 0, -172], "the_same_at_the_conduction_band_meV": [166, 0, -164], "mean_distance_from_Ag_to_its_4_nearest_C_Å": [2.116, 2.128, 2.141]}, "charge_0": {"change_in_formation_energy_meV": [189, 0, -185], "mean_distance_from_Ag_to_its_4_nearest_C_Å": [2.124, 2.136, 2.148]}, "charge_-1": {"change_in_formation_energy_meV": [200, 0, -197], "mean_distance_from_Ag_to_its_4_nearest_C_Å": [2.125, 2.137, 2.15]}, "(+1/0)_above_the_valence_band_eV": [0.414, 0.401, 0.388], "(0/-1)_above_the_valence_band_eV": [1.627, 1.615, 1.604]}, "biaxial_strain_on_(0 0 1)_unless_another_is_named": {"strain_%": [-2.0, -1.0, 0.0, 1.0, 2.0], "stress_GPa": [-9.89, -4.78, 0.0, 4.47, 8.65], "volume_change_per_unit_strain": 1.33, "band_gap_eV": [2.02, 2.123, 2.224, 2.052, 1.89], "rise_of_the_valence_top_beyond_its_mean_slope_meV": [89, 42, 0, 77, 153], "what_spin–orbit_coupling_would_add_to_that_rise_meV": [-1, -1, 0, -5, -6], "charge_+1": {"change_in_formation_energy_meV": [318, 175, 0, -95, -230], "the_same_at_the_conduction_band_meV": [114, 75, 0, -267, -563], "mean_distance_from_Ag_to_its_4_nearest_C_Å": [2.102, 2.115, 2.128, 2.138, 2.143]}, "charge_0": {"change_in_formation_energy_meV": [313, 161, 0, -169, -345], "mean_distance_from_Ag_to_its_4_nearest_C_Å": [2.114, 2.125, 2.136, 2.147, 2.159]}, "charge_-1": {"change_in_formation_energy_meV": [127, 91, 0, -289, -584], "mean_distance_from_Ag_to_its_4_nearest_C_Å": [2.111, 2.123, 2.137, 2.148, 2.159]}, "(+1/0)_above_the_valence_band_eV": [0.397, 0.387, 0.401, 0.327, 0.286], "(0/-1)_above_the_valence_band_eV": [1.429, 1.546, 1.615, 1.495, 1.376]}, "uniaxial_stress_along_[1 1 0]_unless_another_is_named": {"strain_%": [-1.0, 0.0, 1.0], "stress_GPa": [-5.02, 0.0, 4.76], "volume_change_per_unit_strain": 0.7, "band_gap_eV": [2.122, 2.224, 2.128], "rise_of_the_valence_top_beyond_its_mean_slope_meV": [70, 0, 40], "what_spin–orbit_coupling_would_add_to_that_rise_meV": [-6, 0, -4], "charge_+1": {"direction": ["[1 -1 0]", null, "[1 1 0]"], "change_in_formation_energy_meV": [111, 0, -68], "the_same_at_the_conduction_band_meV": [9, 0, -164], "mean_distance_from_Ag_to_its_4_nearest_C_Å": [2.12, 2.128, 2.134]}, "charge_0": {"change_in_formation_energy_meV": [84, 0, -90], "mean_distance_from_Ag_to_its_4_nearest_C_Å": [2.13, 2.136, 2.142]}, "charge_-1": {"direction": ["[1 -1 0]", null, "[1 1 0]"], "change_in_formation_energy_meV": [-8, 0, -188], "mean_distance_from_Ag_to_its_4_nearest_C_Å": [2.131, 2.137, 2.142]}, "(+1/0)_above_the_valence_band_eV": [0.374, 0.401, 0.379], "(0/-1)_above_the_valence_band_eV": [1.524, 1.615, 1.517]}}, "run_times": ["HSE06 relaxation and search for lower states of the perfect supercell, in the DFT code (256 atoms): 32 s on one H200.", "HSE06 relaxation and search for lower states, in the DFT code, 4 runs (256 atoms): 43 to 59 s each on one H100.", "HSE06 relaxations and searches for lower states under strain of the perfect supercell, in the DFT code, 3 runs (256 atoms): 43 to 71 s each on one H200.", "HSE06 relaxations and searches for lower states under strain of the perfect supercell, in the DFT code (256 atoms): 48 s on one H100.", "HSE06 relaxations and searches for lower states under strain, in the DFT code, 3 runs (256 atoms): 187 to 293 s each on one H100.", "r²SCAN relaxation and search for lower states of the perfect supercell, in the DFT code (256 atoms): 128 s on 8 vCPUs (AMD EPYC).", "r²SCAN relaxation, in the DFT code, 2 runs (256 atoms): 456 to 667 s each on 8 vCPUs (AMD EPYC, Intel Xeon).", "HSE06 relaxation, in the DFT code, 2 runs (256 atoms): 17 to 24 s each on one H100.", "DD-r²SCAN relaxation and search for lower states of the perfect supercell, in the DFT code (256 atoms): 35 s on one H200.", "DD-r²SCAN relaxation and search for lower states, in the DFT code, 3 runs (256 atoms): 46 to 74 s each on one H100.", "r²SCAN relaxation and search for lower states, in the DFT code, 3 runs (256 atoms): 413 to 3,389 s each on 8 vCPUs (AMD EPYC, Intel Xeon).", "r²SCAN relaxation and search for lower states of the perfect supercell, in the DFT code (512 atoms): 690 s on 16 vCPUs (Intel Xeon).", "r²SCAN relaxation and search for lower states, in the DFT code, 3 runs (512 atoms): 1,448 to 2,284 s each on 16 vCPUs (AMD EPYC 9755, Intel Xeon)."]}